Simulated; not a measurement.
{"material": "Cmc2₁ Bi₂SiO₅(100) on Cmc2₁ SrBi₂Ta₂O₉(100)", "family": "junctions of semiconductors and insulators", "design": {"substrate": "SrBi2Ta2O9", "film": "Bi2SiO5", "fit": 1}, "method": "One abrupt interface between two stoichiometric slabs in vacuum, at 0 K, with the film strained to the substrate. Indices are on the axes of each space group's standard setting. Each crystal was relaxed beforehand in r²SCAN+rVV10 in VASP. The learned potential PET-MAD ranked its faces and endings, and with D3 chose the arrangement, and but for magnetic metals and some other magnets set the film's thinning and inner displacements and each slab's far face, which DFT holds as they are. r²SCAN+rVV10 in our DFT code (PAW, 480 eV, dipole correction) relaxed up to 6 Å on each side of the interface, and the same atoms of each slab alone, for up to three pairs of endings. The values are those of the pair with the highest work of separation less the cost of its two cuts, which is the potential's less what the bare slabs gain in DFT. That pair's bare film is then compared, by its shape, with a table, made once beforehand, of the substrates that this library's calculations relaxed for the same cut of its face. Here the most like of them lies clearly above the lowest in a cell that tiles this one, of those with no more paired anions. So the film is also started from that lowest slab, strained to fit, and relaxed and run in the same way as the search's. It ends 0.08 J/m² lower, so the work of separation, the film's bare levels and the dipole are that film's. The field that carries the film's band edges to the interface in the joined cell is still fitted with the search's own film. Band edges are those of the unstrained bulk crystals in HSE06, plus any spin–orbit shift, lined up by the atoms' potentials in each slab's middle, and followed to the interface along any field there. The spin–orbit shifts of SrBi₂Ta₂O₉ and Bi₂SiO₅ are HSE06's own, on that build. They're how far the whole zone's edges move, against the mean potential, when the coupling is turned on.", "check_against_measurements": {"summary": "The valence offsets were compared with published measurements on 103 pairs, whatever face was measured, and the conduction offsets on 40, many of them derived from measured gaps. They were 0.91 and 0.93 eV off (root mean square). Half of the valence offsets were within 0.38 eV, but 19 missed by over 1 eV, and the worst by 3.9 eV. Sorted afterwards, those with a face that is said to be made neutral by a partly filled plane, or with a warning of a field, did no better than predicting no change, and those with a gap of over 6 eV were about 1.2 eV off. The work and the dipole are unchecked. About a fifth of the library was added after this comparison: most of its magnets, ordered alloys and semimetals, every crystal of over 24 atoms, and those with Pr, Nd or a noble gas.", "properties": {"valence offset": {"bar": "missed, with a mean error in a change of 0.92 eV, against a bar of 0.35 and 1.76 for predicting no change", "least_change_taken_as_resolved": "0.95 eV"}, "conduction offset": {"bar": "missed, with a mean error in a change of 0.70 eV, against a bar of 0.35 and 1.42 for predicting no change", "least_change_taken_as_resolved": "0.95 eV"}}}, "known_limit": "Our DFT code often warns that a k-mesh, which is shifted off Γ, lacks the crystal's symmetry. For 107 bulk crystals with that warning, the HSE06 gaps were within 0.1 eV of VASP's. Its effect on the slabs is untested.", "warnings": ["Only those faces of SrBi₂Ta₂O₉ that have small cells were tried, so it may have one of lower energy.", "Nothing tests how far the two crystals would react in time, or whether this interface could be grown. Other faces, endings or oxygen contents can give very different values."], "caution": "Some of these results are doubtful; see the notes after them.", "substrate": {"formula": "SrBi2Ta2O9", "space_group": "Cmc2_1", "lattice_lengths_A": [24.755, 5.533, 5.518], "face": "(100)", "cells_in_the_ending": 1, "outer_planes_before_relaxing": "O₂, Bi₂ at 1.3 Å, O₂ at 2.3 Å (the cut goes through a plane of O₄, and leaves it partly filled, with O₂)", "on_the_relaxed_bare_face": "each element's outermost atom lies at a depth of 0.0 Å for O, 1.1 Å for Bi, 4.2 Å for Ta and 6.3 Å for Sr", "hse06_gap_eV": 3.74, "r2scan_rvv10_gap_without_spin_orbit_coupling_eV": 2.9, "spin_orbit_coupling_included": true, "bare_ionisation_energy_eV": null, "bare_electron_affinity_eV": null}, "film": {"formula": "Bi2SiO5", "space_group": "Cmc2_1", "lattice_lengths_A": [15.134, 5.467, 5.31], "face": "(100)", "cells_in_the_ending": 1, "outer_planes_before_relaxing": "O₂, Bi₂ at 1.3 Å, O₂ at 2.4 Å (the cut goes through a plane of O₄, and leaves it partly filled, with O₂)", "on_the_relaxed_bare_face": "each element's outermost atom lies at a depth of 0.0 Å for O, 0.4 Å for Bi and 3.7 Å for Si", "note": "The lattice lengths are the unstrained crystal's, and the bare levels the strained film's.", "hse06_gap_eV": 3.65, "r2scan_rvv10_gap_without_spin_orbit_coupling_eV": 3.26, "spin_orbit_coupling_included": true, "bare_ionisation_energy_eV": null, "bare_electron_affinity_eV": null}, "fit": "1 cell of Bi₂SiO₅(100) on 1 of SrBi₂Ta₂O₉(100), with [001] along [001], in 30.5 Å² and 104 atoms; the film is strained by +3.9% and +1.2% in the plane and −1.5% along its normal", "values": {"valence_offset_eV": 0.19, "conduction_offset_eV": 0.1, "work_of_separation_J_per_m2": null, "shortest_distance_across_A": 2.27, "interface_dipole_eV": null, "alignment": "between types I and II, as the two conduction edges are nearly level"}, "standard_errors": {}, "definitions": {"valence_offset_eV": "The film's valence edge less the substrate's.", "conduction_offset_eV": "The film's conduction edge less the substrate's.", "work_of_separation_J_per_m2": "The energy to part the interface into two relaxed slabs, with the film still strained.", "shortest_distance_across_A": "The shortest distance between an atom of the substrate and one of the film.", "interface_dipole_eV": "How far joining raises the film's levels against the substrate's, from where a common vacuum level puts them."}, "search": ["SrBi₂Ta₂O₉ ends, before relaxing and in one cell of its face, in O₂, Bi₂ at 1.3 Å, O₂ at 2.3 Å (the cut goes through a plane of O₄, and leaves it partly filled, with O₂)", "Bi₂SiO₅ ends, before relaxing and in one cell of its face, in O₂, Bi₂ at 1.3 Å, O₂ at 2.4 Å (the cut goes through a plane of O₄, and leaves it partly filled, with O₂)"], "other_endings": [], "bonding": "shortest distance across 2.27 Å (Bi–O, the film's atom first); contacts within 1.17 times their covalent radii and 0.7 Å of both atoms' shortest: Bi–O 6.6 per nm² at 2.27 Å, O–Bi 6.6 per nm² at 2.28 Å", "structure": {"cell_A": [[5.518, 0.0, 0.0], [0.0, 5.533, 0.0], [0.0, 0.0, 60.48]], "symbols": "O O Bi Bi O O Ta Ta O O O O Sr Sr O O O O O O Ta Ta O O Bi Bi O O O O Bi Bi O O Ta Ta O O O O Sr Sr O O O O Ta Ta O O O O Bi Bi O O O O Bi Bi O O Si Si O O O O Bi Bi O O O O Bi Bi O O Si Si O O O O Bi Bi O O O O Bi Bi O O Si Si O O O O Bi Bi O O", "substrate_atoms": 56, "positions_from_the_learned_potential_A": [[1.39, 0.34, 6.63], [4.15, 5.21, 6.63], [5.3, 0.95, 7.74], [2.54, 4.6, 7.73], [2.87, 0.78, 9.04], [0.11, 4.76, 9.04], [2.83, 1.35, 10.84], [0.07, 4.18, 10.84], [4.29, 2.71, 10.78], [1.53, 2.82, 10.78], [1.44, 0.04, 11.3], [4.2, 5.49, 11.3], [2.79, 4.14, 12.92], [0.03, 1.39, 12.92], [0.13, 3.92, 12.92], [2.89, 1.61, 12.92], [4.17, 5.45, 14.63], [1.41, 0.08, 14.63], [1.6, 2.88, 15.02], [4.36, 2.65, 15.02], [0.07, 4.16, 15.02], [2.83, 1.37, 15.02], [0.15, 4.5, 16.87], [2.91, 1.03, 16.87], [2.55, 4.32, 17.86], [5.3, 1.22, 17.86], [1.3, 2.82, 19.07], [4.06, 2.71, 19.07], [4.06, 5.48, 19.14], [1.3, 0.05, 19.14], [5.3, 3.98, 20.35], [2.55, 1.55, 20.35], [2.91, 3.8, 21.34], [0.15, 1.73, 21.34], [2.83, 4.14, 23.19], [0.07, 1.39, 23.19], [4.36, 5.42, 23.19], [1.6, 0.12, 23.19], [1.41, 2.85, 23.58], [4.17, 2.68, 23.58], [2.79, 1.37, 25.29], [0.03, 4.16, 25.29], [0.13, 1.16, 25.29], [2.89, 4.38, 25.29], [4.19, 2.71, 26.98], [1.44, 2.81, 26.98], [0.06, 1.4, 27.39], [2.82, 4.14, 27.39], [1.55, 0.07, 27.39], [4.32, 5.45, 27.39], [0.16, 1.76, 29.23], [2.91, 3.77, 29.23], [2.43, 1.57, 30.27], [5.19, 3.98, 30.28], [3.98, 2.67, 31.53], [1.22, 2.87, 31.53], [1.45, 0.37, 53.85], [4.21, 5.17, 53.85], [5.33, 0.94, 52.76], [2.57, 4.6, 52.76], [3.01, 0.79, 51.44], [0.25, 4.76, 51.44], [0.13, 3.72, 50.21], [2.89, 1.82, 50.21], [4.22, 2.85, 50.33], [1.46, 2.69, 50.33], [0.2, 4.43, 48.77], [2.96, 1.11, 48.76], [2.45, 4.36, 47.72], [5.21, 1.18, 47.72], [4.0, 5.45, 46.45], [1.24, 0.09, 46.45], [1.24, 2.85, 46.46], [4.0, 2.69, 46.46], [5.21, 3.94, 45.19], [2.45, 1.6, 45.19], [2.94, 3.76, 44.1], [0.18, 1.78, 44.11], [0.07, 0.96, 42.73], [2.83, 4.58, 42.73], [4.14, 0.11, 42.73], [1.38, 5.42, 42.73], [0.18, 1.78, 41.35], [2.94, 3.76, 41.35], [2.45, 1.6, 40.26], [5.21, 3.94, 40.27], [4.0, 2.68, 39.0], [1.24, 2.85, 39.0], [1.24, 0.09, 39.0], [4.0, 5.45, 39.01], [5.21, 1.17, 37.74], [2.45, 4.37, 37.74], [2.98, 0.98, 36.63], [0.22, 4.55, 36.64], [0.12, 3.72, 35.27], [2.88, 1.82, 35.26], [4.2, 2.87, 35.26], [1.44, 2.67, 35.26], [0.23, 4.55, 33.89], [2.98, 1.0, 33.88], [2.41, 4.35, 32.8], [5.17, 1.2, 32.79], [3.98, 5.44, 31.53], [1.22, 0.09, 31.53]], "relaxed_positions_A": [[1.39, 0.34, 6.63], [4.15, 5.21, 6.63], [5.3, 0.95, 7.74], [2.54, 4.6, 7.73], [2.87, 0.78, 9.04], [0.11, 4.76, 9.04], [2.83, 1.35, 10.84], [0.07, 4.18, 10.84], [4.29, 2.71, 10.78], [1.53, 2.82, 10.78], [1.44, 0.04, 11.3], [4.2, 5.49, 11.3], [2.79, 4.14, 12.92], [0.03, 1.39, 12.92], [0.13, 3.92, 12.92], [2.89, 1.61, 12.92], [4.17, 5.45, 14.63], [1.41, 0.08, 14.63], [1.6, 2.88, 15.02], [4.36, 2.65, 15.02], [0.07, 4.16, 15.02], [2.83, 1.37, 15.02], [0.15, 4.5, 16.87], [2.91, 1.03, 16.87], [2.55, 4.32, 17.86], [5.3, 1.22, 17.86], [1.3, 2.82, 19.07], [4.06, 2.71, 19.07], [4.06, 5.48, 19.14], [1.3, 0.05, 19.14], [5.3, 3.98, 20.35], [2.55, 1.55, 20.35], [2.91, 3.8, 21.34], [0.15, 1.73, 21.34], [2.83, 4.14, 23.19], [0.07, 1.39, 23.19], [4.36, 5.42, 23.19], [1.6, 0.12, 23.19], [1.41, 2.85, 23.58], [4.17, 2.68, 23.58], [2.79, 1.37, 25.29], [0.03, 4.16, 25.29], [0.13, 1.16, 25.29], [2.89, 4.38, 25.29], [4.19, 2.7, 26.99], [1.43, 2.83, 26.99], [0.06, 1.4, 27.39], [2.82, 4.14, 27.39], [1.58, 0.1, 27.39], [4.34, 5.44, 27.4], [0.15, 1.75, 29.23], [2.91, 3.78, 29.23], [2.43, 1.57, 30.27], [5.19, 3.97, 30.27], [3.99, 2.67, 31.53], [1.23, 2.86, 31.53], [1.46, 0.37, 53.82], [4.22, 5.17, 53.83], [5.33, 0.94, 52.73], [2.57, 4.6, 52.73], [3.01, 0.79, 51.41], [0.26, 4.76, 51.41], [0.13, 3.72, 50.18], [2.89, 1.82, 50.18], [4.22, 2.86, 50.3], [1.46, 2.69, 50.3], [0.21, 4.43, 48.74], [2.97, 1.11, 48.74], [2.46, 4.36, 47.69], [5.22, 1.18, 47.69], [4.0, 5.45, 46.42], [1.24, 0.09, 46.43], [1.24, 2.85, 46.43], [4.0, 2.69, 46.43], [5.22, 3.94, 45.16], [2.46, 1.6, 45.17], [2.95, 3.76, 44.08], [0.19, 1.78, 44.08], [0.07, 0.96, 42.7], [2.83, 4.58, 42.7], [4.15, 0.12, 42.7], [1.39, 5.42, 42.71], [0.18, 1.78, 41.32], [2.94, 3.77, 41.32], [2.46, 1.6, 40.24], [5.22, 3.94, 40.24], [4.0, 2.68, 38.97], [1.24, 2.85, 38.97], [1.24, 0.09, 38.98], [4.0, 5.45, 38.98], [5.22, 1.17, 37.71], [2.46, 4.37, 37.72], [2.98, 0.98, 36.61], [0.22, 4.55, 36.62], [0.12, 3.72, 35.25], [2.87, 1.82, 35.25], [4.21, 2.85, 35.25], [1.45, 2.68, 35.25], [0.22, 4.53, 33.86], [2.97, 1.0, 33.86], [2.42, 4.34, 32.77], [5.18, 1.2, 32.77], [3.98, 5.45, 31.51], [1.22, 0.09, 31.51]], "largest_force_eV_per_A": 0.024}, "notes_on_the_results": {"warnings": ["SrBi₂Ta₂O₉'s bare levels, and so the dipole, are those of its partly filled plane, and may be far from a real surface's. So may the line-up, where the crystals hardly bond.", "Bi₂SiO₅'s bare levels, and so the dipole, are those of its partly filled plane, and may be far from a real surface's. So may the line-up, where the crystals hardly bond.", "Alone, the slab of Bi₂SiO₅ has rearranged, moving an atom of Bi by 2.4 Å. Its bare levels are that slab's, and the work is measured against it.", "The joined cell is the search's own, and wasn't started again from the lower bare film, so it may not be the lowest. A lower one would have a higher work, and could have another line-up and dipole.", "The comparison with measurements had each search's own bare slabs and joined cell, so it doesn't test a work that is found this way.", "The comparison with measurements had no search of the whole zone, and took every spin–orbit shift from r²SCAN, so it doesn't test how the edges of SrBi₂Ta₂O₉ and Bi₂SiO₅ are found here."], "why_null": "Values of bare_ionisation_energy_eV, bare_electron_affinity_eV, work_of_separation_J_per_m2 and interface_dipole_eV that aren't known to be sound are left out."}, "run_times": ["structure search with the learned potential PET-MAD and D3 (104 atoms): 316 s on 16 vCPUs (AMD EPYC).", "r²SCAN+rVV10 potentials and edges of a bulk crystal in our DFT code, 2 runs (16 to 28 atoms): 6 to 16 s each on 16 vCPUs (AMD EPYC).", "HSE06 band edges of a bulk crystal in our DFT code (28 atoms): 33 s on 60 vCPUs (AMD EPYC).", "HSE06 band edges of a bulk crystal in our DFT code (16 atoms): 21 s on 16 vCPUs (AMD EPYC).", "r²SCAN+rVV10 relaxation of a slab in our DFT code, 3 runs (48 to 104 atoms): 85 to 773 s each on 16 vCPUs (Intel Xeon).", "r²SCAN+rVV10 single point of a slab in our DFT code, 3 runs (48 to 104 atoms): 35 to 100 s each on 16 vCPUs (AMD EPYC, Intel Xeon).", "r²SCAN+rVV10 relaxation of the film that starts from the table's slab in our DFT code (48 atoms): 113 s on 16 vCPUs (Intel Xeon).", "r²SCAN+rVV10 single point of the film that starts from the table's slab in our DFT code (48 atoms): 30 s on 16 vCPUs (Intel Xeon).", "HSE06 band edges of SrBi₂Ta₂O₉, at listed points and over the zone, in our DFT code (28 atoms): 77 s on 16 vCPUs (AMD EPYC).", "HSE06 band edges of SrBi₂Ta₂O₉ over the zone, without and with spin–orbit coupling, each started from r²SCAN, in our DFT code (28 atoms): 733 s on 16 vCPUs (Intel Xeon).", "HSE06 band edges of Bi₂SiO₅, at listed points and over the zone, in our DFT code (16 atoms): 19 s on 16 vCPUs (AMD EPYC).", "HSE06 band edges of Bi₂SiO₅ over the zone, without and with spin–orbit coupling, each started from r²SCAN, in our DFT code (16 atoms): 125 s on 16 vCPUs (Intel Xeon)."]}